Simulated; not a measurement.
{"formula": "Cs2SnS3", "space_group": "C2/m", "property": "orbital make-up of the electronic states", "method": {"name": "r²SCAN+rVV10, with Löwdin's projections of the states", "program": "our DFT code", "known_error": "In our tests on 61 crystals, our DFT code and VASP agreed within 0.05 eV on a centre and 1 point on a share nine times in ten, but another choice of orbitals often changes a share by 10 to 60% of itself, and typically moves a centre by 0.1 eV, or by 0.3 for an early metal's d and 0.7 for a metal's p."}, "notes": ["Our DFT code projects the states on free atoms' orbitals, made orthogonal by Löwdin's method, and our own script averages over energy, so counts and shares are approximate.", "A shell's centre is the mean energy of the middle 80% of its filled states, over all its element's atoms, and its marks are the means around their 10% and 90% points. Its count includes its share of the bonds, so a formally empty shell has one too.", "Energies are from the valence-band top, and states are counted down to −17 eV. A shell may have gaps between its marks, so its centre is a mean and needn't be a level. Weight in a distant band can pull a mark far out, and the centre too.", "The shares of the highest filled and the lowest empty state are means over any states that are degenerate with them. Those within 0.3 eV can differ, since a flatter band nearby can outweigh that state.", "The rest of the states lies in shells that aren't named, such as most elements' outer s, or in no orbital, as between the atoms. At the lowest empty state it is so large that the named shells are a poor description. Most metals' empty p shells aren't projected on, so their neighbours' counts and shares take in part of that weight.", "The empty d shell of Cs isn't projected on, so the other atoms' shares take in part of that weight.", "These states are calculated without spin–orbit coupling, which would split Cs 5p and Sn 5p.", "The remaining notes are on the crystal's structure and ground state.", "The gap in r²SCAN+rVV10 is typically 20 to 30% too narrow, by our tests."], "structure": {"cell": {"a": 14.171, "b": 7.244, "c": 10.157, "beta": 124.76}, "sites": [["Cs", "4i", 0.0808, 0, 0.3609], ["Cs", "4i", 0.307, 0, 0.1848], ["Sn", "4i", 0.3787, 0, 0.811], ["S", "4g", 0, 0.25, 0], ["S", "4i", 0.1995, 0, 0.7726], ["S", "4i", 0.3862, 0, 0.5869]], "relaxed_in": "r²SCAN+rVV10", "starting_structure": "a guess, made by putting other elements into another crystal's structure, and relaxing or resizing it with learned potentials"}, "values": {"filled_shells": {"Cs 5p": {"electrons_per_atom": 6.0, "centre_eV": -7.26, "lower_mark_eV": -7.5, "upper_mark_eV": -7.0}, "Sn 5s": {"electrons_per_atom": 1.2, "centre_eV": -7.7, "lower_mark_eV": -13.0, "upper_mark_eV": -5.3}, "Sn 5p": {"electrons_per_atom": 2.0, "centre_eV": null, "lower_mark_eV": null, "upper_mark_eV": -1.8}, "S 3p": {"electrons_per_atom": 4.9, "centre_eV": -1.12, "lower_mark_eV": -3.9, "upper_mark_eV": -0.2}}, "shares_within_0.3_eV_of_the_valence_band_top_percent": {"S 3p": 96, "the rest": 4}, "shares_within_0.3_eV_of_the_conduction_band_bottom_percent": {"S 3p": 43, "Sn 5s": 31, "Sn 5p": 4, "the rest": 22}, "shares_of_the_highest_filled_state_percent": {"S 3p": 97, "the rest": 3}, "shares_of_the_lowest_empty_state_percent": {"S 3p": 30, "Sn 5s": 18, "the rest": 52}}, "ground_state": {"method": "r²SCAN+rVV10", "program": "our DFT code", "energy_above_hull_meV_per_atom": 0, "magnetic_order": "none"}, "notes_on_the_results": {"notes": ["Part of Sn 5p lies far down, among the s bands, which pull its lower mark down to −11.6 eV, and can pull its centre too, which comes out at −5.02 eV, so neither is given as a value.", "The highest energy at which Cs 5p holds most of the states is −7.06 eV, and the next band begins 1.05 eV above that.", "The remaining notes are on the crystal's structure and ground state.", "The crystal's relaxation began in space group P-1 with 12 atoms in the primitive cell, and ended within 0.03 Å of the higher symmetry of space group C2/m."]}, "run_times": {"this_property": ["Our DFT code, r²SCAN+rVV10 single point with density of states (12 atoms, 48 k-points, 504-point k-mesh for the density of states): 56 s on 16 vCPUs (Intel Xeon)."]}}